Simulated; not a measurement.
{"capacitor": "A film of polar (Pca2₁) Hf₀.₅Zr₀.₅O₂ (001), 8 cation planes thick, at the polar bulk's lattice, between Rh(110) electrodes, polarised upwards, with one O moved from the film's outermost layer into the electrode at the top face", "model": "It's a periodic stack at 0 K, which starts as one domain with abrupt, coherent interfaces, though the search may move their outermost anions. One slab of the electrode joins the film's top to the next image's bottom, which shorts the capacitor. The cell's area is 79.2 Å², each plane has 6 of the film's cations, and the electrodes are strained onto it. The alloy is one ordered arrangement, with the same composition in every layer, so its gap can differ from a random alloy's. Unless a change is named, the film starts stoichiometric, with each face ending in half of a plane of O, one for each outermost cation. Polarisation is counted from the cubic fluorite's, with every O kept between its two planes of cations.", "method": "Plane-wave PAW DFT in VASP 6.6.1 at 520 eV, with 2 irreducible k-points, Gaussian smearing of 0.15 eV and no spin. For each face the learned potential PET-MAD proposed structures, from a basin-hopping search of the registry and the outermost atoms' places, at one orientation of the electrode. Where it found several low ones, they were ranked by three DFT steps each, in a film of 6 cation planes whose middle was held as in the bulk. The whole stack's atoms and its third cell vector were then relaxed in r²SCAN+rVV10, with PET-MAD proposing the steps. Every other method is a single point on that structure. In that relaxed stack PET-MAD tried 18 anions to take and 24 places for the atom. After three DFT steps its best starts had 0.00 eV, 0.13 eV, 0.24 eV and 0.16 eV over the one that was relaxed in r²SCAN+rVV10, as a neutral cell. The defect repeats every 79 Å² (1.3×10¹⁴ cm⁻²), with its nearest image 5.2 Å away. A defect can trade electrons with the electrodes, and a charged one is then a sheet of charge, which can cost more than a dilute one would. No atom enters or leaves the cell. Where atoms took each other's sites, the defect is given where it ended. The emptied site is carried with the cation planes beside it. The bands' shifts are those of the electrostatic potential at the cations. A barrier is the distance from the Fermi level to the film's band edge, extrapolated to its outermost cations along the straight line of the electrostatic potential at its middle's atoms, whose slope is the field. In a polar (001) fluorite that line is fitted with a tail from each face, which falls to 31% a plane, so its field is the one that the middle would have without the faces' distortions. r²SCAN+rVV10's edges are those of a crystal that repeats the film's middle, on a Γ-centred mesh and without spin–orbit coupling. A layer's offset is null where it lacks a fifth or more of the bulk's anions. The outermost layer has the O on both sides of the outermost cations.", "known_errors": "Against measurements of which electrode takes more oxygen from Hf₀.₅Zr₀.₅O₂, three of four pairs are in the right order, which just misses our mark. TiN rightly comes before RuO₂, Mo and Pt, but W wrongly comes after Pt, by 0.3 eV (9%). Faces of nearly the same energy can have very different barriers, and the search can miss a lower one. Between HfO₂, Hf₀.₅Zr₀.₅O₂ and ZrO₂ on one electrode, beyond the usual shift between those films, 30% of the barriers differed by over 0.25 eV (14% of their mean), and the worst by 2.5 eV, which can reverse the change on switching. So such a difference may come from the face that was found, and not from the film or electrode.", "numerical_checks": "The relaxation took 4 DFT points, and left a largest force of 0.030 eV/Å. A single point with spin ended with no moment over 0.05 µB.", "the_film's_bulk": {"lattice": "stress-free", "atoms_in_its_cell": 12, "that_cell's_r²SCAN+rVV10_edges_A": [5.245, 5.035, 5.057], "angles_deg": [90.0, 90.0, 90.0], "gaps_eV": {"r²SCAN+rVV10": 4.59, "PBEsol": 4.03, "LDA": 3.97, "RPBE": 4.14, "TASK": 5.33, "HSE06": 5.75}, "the_polar_phase's_r²SCAN+rVV10_polarisation_across_the_film_uC_per_cm2": 54.7, "its_PBEsol_optical_permittivity": 5.22}, "the_electrodes": {"crystal": "fcc Rh", "face": "Rh(110)", "r²SCAN+rVV10_bulk_a_b_c_A": [3.795, 3.795, 3.795], "principal_strains_to_fit_the_film_percent": [-0.5, -2.3], "atomic_planes": 7, "atoms_in_its_first_plane": {"Rh": 8}}, "energy_to_make_it_eV": {"r²SCAN+rVV10": 3.73, "PBEsol": 3.54, "LDA": 3.44, "RPBE": 3.68, "the_methods_agree_in_sign": "yes", "PBEsol_on_a_finer_k-mesh": 3.52}, "without_the_defect": {"outcome": "It stays polar, with 107% of the bulk's polarisation across its middle.", "r²SCAN+rVV10_barriers_at_the_bottom_and_top_eV": {"for_electrons": [2.28, 2.67], "for_holes": [2.33, 1.93]}, "r²SCAN+rVV10_upward_field_MV_per_cm": 2.3}, "r²SCAN+rVV10_surroundings": {"the_emptied_site": {"height_above_the_bottom_cation_plane_A": 17.95, "its_nearest_atoms_before_A": "Zr 2.02; Hf 2.02; Rh 2.16; O 2.74; O 2.76; O 2.79; O 2.86; O 2.87", "and_after_A": "Zr 1.73; O 1.95; Hf 2.04; Rh 2.09; O 2.51; O 2.78; O 2.91; O 2.93"}, "the_moved_or_added_atom": {"height_above_the_bottom_cation_plane_A": 20.52, "its_nearest_atoms_A": "Rh 1.94; Rh 1.98; Rh 1.99; Rh 2.10; Rh 2.78; Rh 2.91", "Bader_charge_e": -0.86, "depth_past_the_electrode's_first_plane_of_metal_A": 0.77}, "electrons_that_the_electrode's_own_atoms_gain_at_the_bottom_and_top_by_Bader": [0.09, -0.32], "cation_planes_from_the_bottom": {"height_A": [0.0, 2.51, 5.04, 7.57, 10.1, 12.61, 15.14, 17.56], "cations'_offset_above_their_layer's_anions_A": [null, 0.28, 0.29, 0.29, 0.29, 0.29, 0.31, null], "that_offset_in_the_bulk_A": [0.29, 0.29, 0.29, 0.29, 0.29, 0.29, 0.29, 0.29], "states_at_the_Fermi_level_per_eV_and_cation": [0.047, 0.0043, 0.00023, 1.8e-05, 3.6e-05, 0.00047, 0.0056, 0.092], "cations'_mean_Bader_charge_e": [2.59, 2.67, 2.67, 2.67, 2.67, 2.67, 2.66, 2.38], "that_offset_without_the_defect_A": [null, 0.3, 0.31, 0.31, 0.31, 0.32, 0.34, null], "the_defect's_shift_of_the_bands_against_the_Fermi_level_eV": [-0.1, -0.15, -0.23, -0.31, -0.38, -0.44, -0.44, -0.26]}}, "r²SCAN+rVV10_structure": {"formula": "O96Hf24Zr24Rh56", "cell_A": [[5.245, 0.0, 0.0], [0.005, 15.105, 0.0], [-1.873, -0.056, 30.739]], "only_these_atoms_are_printed": "those within 4.5 Å of the defect", "the_emptied_site_x_y_z_A": [1.92, 6.75, 17.95], "atoms_x_y_z_A": "Zr 2.44 7.72 15.11; Hf 5.08 4.89 15.20; O 3.39 5.96 15.54; O 1.03 6.46 16.24; O 3.90 13.55 16.39; O 1.27 9.00 16.46; O 3.94 8.52 16.49; O 1.22 3.89 16.52; O 3.87 3.62 16.59; Zr 2.55 5.24 17.38; Hf 0.13 12.49 17.46; Zr 2.73 10.10 17.59; Zr 2.68 14.94 17.62; Hf 0.14 7.74 17.79; O 2.08 12.01 17.84; O 4.33 6.06 17.91; O 4.68 10.67 17.94; O 4.57 0.61 18.07; Rh 4.57 14.01 19.33; Rh 1.97 13.19 19.68; Rh 4.52 9.35 19.71; Rh 1.81 5.69 19.76; Rh 1.86 9.19 19.82; Rh 4.46 5.62 19.89; O 4.52 12.48 20.52; Rh 0.65 11.17 21.06; Rh 3.11 11.19 21.11; Rh 3.18 7.49 21.18; Rh 0.53 7.50 21.21; Rh 0.58 0.03 21.24; Rh 3.14 15.10 21.26; Rh 1.86 13.15 22.45; Rh 4.49 13.19 22.50; Rh 4.49 9.37 22.53; Rh 3.17 11.27 23.86; Rh 0.55 11.28 23.86; Rh 0.56 15.07 23.88; Rh 3.18 15.07 23.89"}, "run_times": ["r²SCAN+rVV10 relaxation of the film's bulk crystal in VASP (12 atoms): 974 s on 32 vCPUs (AMD EPYC).", "r²SCAN+rVV10, PBEsol, LDA, RPBE, TASK band edges of the film's bulk crystal in VASP (12 atoms): 110 s on 32 vCPUs (AMD EPYC).", "HSE06 band edges of the film's bulk crystal in VASP (12 atoms): 2,856 s on 32 vCPUs (AMD EPYC).", "r²SCAN+rVV10 Berry phases and PBEsol optical permittivity of the film's bulk crystal in VASP (12 atoms): 1,084 s on 32 vCPUs (AMD EPYC).", "r²SCAN+rVV10 relaxation of an electrode's bulk crystal in VASP (4 atoms): 387 s on 16 vCPUs (AMD EPYC).", "search for an interface's structure with the learned potential PET-MAD, 2 runs (128 atoms): 741 to 1,016 s each on 32 vCPUs (AMD EPYC).", "first relaxation of a capacitor with the learned potential PET-MAD, 8 runs (164 to 200 atoms): 18 to 25 s each on 8 vCPUs (AMD EPYC, Intel Xeon).", "r²SCAN+rVV10 relaxation of a capacitor in VASP, with steps from PET-MAD, 13 runs (164 to 200 atoms): 1,816 to 7,164 s each on 32 vCPUs (AMD EPYC, Intel Xeon).", "search for a defect's site with the learned potential PET-MAD, 3 runs (200 atoms): 388 to 456 s each on 32 vCPUs (AMD EPYC, Intel Xeon).", "r²SCAN+rVV10 single point of a capacitor in VASP, with Bader charges by critic2, 2 runs (200 atoms): 1,790 to 2,337 s each on 32 vCPUs (AMD EPYC, Intel Xeon).", "PBEsol, LDA, RPBE single points of a capacitor in VASP, 2 runs (200 atoms): 1,466 to 1,972 s each on 32 vCPUs (AMD EPYC, Intel Xeon).", "PBEsol single point of a capacitor in VASP, 2 runs (200 atoms): 1,107 to 1,130 s each on 32 vCPUs (AMD EPYC, Intel Xeon).", "r²SCAN+rVV10 single point of a capacitor with spin in VASP, 2 runs (200 atoms): 3,583 to 4,934 s each on 32 vCPUs (AMD EPYC).", "TASK single point of a capacitor in VASP (200 atoms): 2,529 s on 32 vCPUs (AMD EPYC).", "r²SCAN+rVV10 band edges and Berry phase of a crystal that repeats the film's middle in VASP (12 atoms): 90 s on 32 vCPUs (AMD EPYC)."]}